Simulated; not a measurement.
{"series": "Adsorption of InMe3 on the H-ended close-packed faces of group IV", "what_changes": "the crystal", "about": "These values are gathered from the members' own records, and the series may have further members that aren't given here. A pair of members is compared in the methods that have both. The methods disagree on it if two put it in opposite orders, each by more than any stated margin, and it's otherwise too close to tell if one is within that margin. Signs are counted likewise. A percentage is null where the mean size is within the margin. Agreement between methods doesn't show that they're right.", "quantities": [{"quantity": "adsorption energy, in eV", "methods_and_checks": ["Plane-wave PAW DFT, with one adsorbate in a periodic slab's cell. A learned potential proposed the poses, r²SCAN+rVV10 relaxed the best, and the other functionals took its lowest structure, which they relaxed again on metals and left as it was elsewhere, so another form may be lower in them. Each value is for the lowest structure found in which the adsorbate stays whole, counted from the clean slab and the free adsorbate, and is negative for binding. A member that reacted in every start, or in effect in its lowest structure, is missing. Reactions weren't searched for and no barrier was calculated, so a member with no remark on a lower product may be only metastable too. Members can also differ in their cell, as each one's coverage shows, and unlike surfaces in their slab's thickness and in how fully they're ended."], "members": [{"member": "diamond(111), with one H on each top C atom", "note": "1.1 per nm²; no bond to the surface; its class is unchecked against measurements", "r²SCAN+rVV10": -0.53, "rev-vdW-DF2": -0.43, "RPBE-D3": -0.48, "HSE06-D3": -0.58, "ωB97M-V": -0.59}, {"member": "4H-SiC(000-1), with one H on each top C atom", "note": "1.0 per nm²; no bond to the surface; its class is unchecked against measurements", "r²SCAN+rVV10": -0.51, "rev-vdW-DF2": -0.45, "RPBE-D3": -0.57, "HSE06-D3": -0.68, "ωB97M-V": -0.59}, {"member": "4H-SiC(0001), with one H on each top Si atom", "note": "1.0 per nm²; no bond to the surface; its class is unchecked against measurements", "r²SCAN+rVV10": -0.41, "rev-vdW-DF2": -0.38, "RPBE-D3": -0.42, "HSE06-D3": -0.58, "ωB97M-V": -0.48}, {"member": "Si(111), with one H on each top Si atom", "note": "0.9 per nm²; In partly bonded to the surface's H at 2.31 Å; its class is unchecked against measurements", "r²SCAN+rVV10": -0.4, "rev-vdW-DF2": -0.4, "RPBE-D3": -0.39, "HSE06-D3": -0.55, "ωB97M-V": -0.44}, {"member": "Ge(111), with one H on each top Ge atom", "note": "0.8 per nm²; In partly bonded to the surface's H at 2.24 Å; the search also met a lower product of a reaction, at -1.64 eV in r²SCAN+rVV10; its class is unchecked against measurements", "r²SCAN+rVV10": -0.43, "rev-vdW-DF2": -0.4, "RPBE-D3": -0.41, "HSE06-D3": -0.58, "ωB97M-V": -0.44}], "agreement": {"margin": 0.05, "all methods": {"on_each_member's_sign": {"agree": 5, "disagree": 0}, "on_each_pair's_order": {"agree": 1, "disagree": 0, "too_close_to_tell": 9}}, "rev-vdW-DF2 against r²SCAN+rVV10": {"on_each_member's_sign": {"agree": 5, "disagree": 0}, "on_each_pair's_order": {"agree": 1, "disagree": 0, "too_close_to_tell": 9}, "mean_difference": 0.044, "mean_absolute_difference_as_percent_of_the_mean_size": 9.6, "mean_absolute_difference_in_changes_between_members_as_percent_of_their_mean_size": 63.9}, "RPBE-D3 against r²SCAN+rVV10": {"on_each_member's_sign": {"agree": 5, "disagree": 0}, "on_each_pair's_order": {"agree": 6, "disagree": 0, "too_close_to_tell": 4}, "mean_difference": 0.002, "mean_absolute_difference_as_percent_of_the_mean_size": 6.6, "mean_absolute_difference_in_changes_between_members_as_percent_of_their_mean_size": 69.4}, "HSE06-D3 against r²SCAN+rVV10": {"on_each_member's_sign": {"agree": 5, "disagree": 0}, "on_each_pair's_order": {"agree": 3, "disagree": 0, "too_close_to_tell": 7}, "mean_difference": -0.138, "mean_absolute_difference_as_percent_of_the_mean_size": 30.3, "mean_absolute_difference_in_changes_between_members_as_percent_of_their_mean_size": 72.2}, "ωB97M-V against r²SCAN+rVV10": {"on_each_member's_sign": {"agree": 5, "disagree": 0}, "on_each_pair's_order": {"agree": 6, "disagree": 0, "too_close_to_tell": 4}, "mean_difference": -0.052, "mean_absolute_difference_as_percent_of_the_mean_size": 11.4, "mean_absolute_difference_in_changes_between_members_as_percent_of_their_mean_size": 47.2}}}]}